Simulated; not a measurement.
{"reaction": "WH3Cl3 + H2 → WH4Cl2 + HCl", "what": "Hydrogenolysis in the gas: one H of H2 takes the place of Cl on W, and that leaves with the other.", "about": "One reaction of two uncharged molecules in the gas. The first is a precursor for atomic layer or chemical vapour deposition, a fragment of one or the product of its earlier exchanges, and the other a co-reactant, etchant, by-product or radical that it may meet. Such reactions run where doses overlap, and are only analogues of those on a surface. The reaction was listed by rule, so the same pair may react faster in another way, and its molecules may never have been made. Each is taken as a monomer, though some, such as BH3 and many of Al's, dimerise. Formulas show which atoms are joined, and no multiple bonds.", "method": {"program": "PySCF 2.15.1, in Gaussian basis sets with density fitting. Elements beyond Kr have scalar-relativistic core potentials, and lighter ones no relativity.", "search": "The learned potential OrbMol-v2 searched each molecule's shapes, conformers and spins. It sought the path from random guesses with the bonds half made, and by drawing the free molecules together, and followed each saddle down on both sides. Isomers of one complex are taken to interconvert freely.", "structures": "The lowest few forms of each molecule and the lowest path's saddles were relaxed in ωB97X-D3(BJ), in def2-TZVP with def2-SVP on C and H. So were that path's intermediates, and the reactants' complex and the deepest one where the potential binds them by over 34 kJ/mol, in one whole spin. That functional also gave the harmonic vibrations (by finite differences), the dipoles, the Mayer bond orders and the Hirshfeld charges, whose free atoms are spherical, spin-restricted Hartree–Fock ones.", "energies": "Single points on those structures in def2-TZVPD, with no counterpoise correction. ωB97M-V is the main method, and each molecule has the spin that is lowest in it. Open shells are unrestricted, and so is a singlet saddle, pair's complex or molecule with a partly filled d shell, where ωB97X-D3(BJ) finds that lower. Those states were tested for stability only in that functional, from which the others start. The d⁰ molecules of Cr, Ru and Os were tested too, unless a doubt says otherwise, but are taken as open shells only where all four functionals prefer that by 8 kJ/mol or more, since exact exchange favours it. Other singlet molecules are restricted and untested. r²SCAN has no exact exchange, and usually puts barriers too low. Spin–orbit coupling is left out, but for the levels of free O, OH and halogen atoms, which are from separate first-order PBE0 runs in our DFT code.", "CCSD(T)": "On restricted Hartree–Fock orbitals with a frozen core, in def2-TZVPP, plus MP2's change on going to def2-QZVPP. It isn't extrapolated to a complete basis. Transition metals' outer s and p shells, and the d shells of Ga to Br and In to I, are correlated in these valence bases with no counterpoise correction, which overbinds their saddles and complexes (by up to 26 kJ/mol, or 39%, in a few tests in MP2).", "thermal_terms": "Ideal gases at 1 bar, of rigid rotors with unscaled harmonic vibrations, each in one conformer. The entropy of modes under about 100 cm⁻¹ is damped by Grimme's formula. All the methods share these terms.", "rates": "Transition-state theory from the free reactants over each saddle, with Eckart's tunnelling. That is in series with their meeting, as hard spheres 5 Å across, and with the products' parting, by detailed balance with such a meeting (or for a single product, with its falling apart at kT/h). They're forward rates, in the limit of high pressure, with any complex in a steady state. An error of 10 kJ/mol changes one eightfold at 300 °C. The shared entropies' error can be tenfold too, and isn't in the spread."}, "known_errors": ["Against measurements on small molecules, ωB97M-V missed three of our five marks. Its reaction enthalpies are off by 7 kJ/mol on average (8%) in 27 cases with no transition metal, which passed, and by 20 (24%) in 14 with one, which missed. Its 16 rates of abstraction are off threefold on average, which passed. Its 12 other rates are off twentyfold, and their changes between like cases by 106%, which missed. The worst are its only two of transition metals: Ti(NMe2)4 with NH3 is ten million times too slow, for no known reason, and Fe(CO)4 with H2, which changes spin, 20,000 times too fast. Its 20 activation energies are off by 7 kJ/mol (42%), which missed. In that order CCSD(T), which lacks that Ti case, is off by 6%, 16%, elevenfold, eightfold and 21%. Four more cases have no calculated rate. Nearly all the rates are of silanes and germanes, and none is of Mo, W, Ru, Rh or Ir, nor of an exchange between centres, a silylation, an addition to an oxo or a transfer of O.", "In 47 random cases with a rate, most of them small, a separate search from other random starts gave one over ten times higher in 1 (2%), by 300,000 times, and over ten times lower in 2.", "DFT refines only the potential's lowest saddle for a stage, unless that fails. "], "molecules": {"WH3Cl3": {"search": "This form is from a further search, which made its ligands change places. It's 38 kJ/mol under the first search's in ωB97M-V.", "spin": "singlet", "reacting_bonds": ["W–Cl 2.26 Å, order 1.15"], "charges_e": ["W +0.44"], "dipole_D": 0.54, "symmetry_number": 3}, "H2": {"spin": "singlet", "reacting_bonds": ["H–H 0.76 Å, order 1.00"], "dipole_D": 0.0, "symmetry_number": 2}, "WH4Cl2": {"search": "This form is from a further search, which started from its ligands in random directions. It's 21 kJ/mol under the first search's in ωB97M-V, from which the path was sought.", "spin": "singlet", "reacting_bonds": ["W–H 1.67 Å, order 0.90"], "charges_e": ["W +0.42"], "dipole_D": 0.42, "symmetry_number": 1}, "HCl": {"spin": "singlet", "reacting_bonds": ["H–Cl 1.28 Å, order 0.99"], "dipole_D": 1.26, "symmetry_number": 1}}, "reaction_enthalpy_at_298_K_kJ_mol": {"ωB97M-V": 90.9, "PW6B95-D3(BJ)": 100.8, "PBE0-D3(BJ)": 96.6, "r²SCAN-D4": 107.0, "CCSD(T)": 94.6, "range": "16.1 kJ/mol, 16% of their mean size", "signs": "agree"}, "of_which_zero_point_kJ_mol": 6.4, "reaction_entropy_at_298_K_J_mol_K": 35.8, "ωB97M-V_reaction_free_energy_at_1_bar_kJ_mol": {"100 °C": 77.4, "200 °C": 74.0, "300 °C": 70.7, "400 °C": 67.5}, "paths": [{"whole_spin": "singlet", "tries": 192, "path": "The lowest found. A lower one may exist.", "stages": [{"saddle_between": "the reactants' complex and the products' complex, by descents in DFT", "imaginary_mode_cm-1": "604i", "enthalpy_over_the_free_reactants_at_298_K_kJ_mol": {"ωB97M-V": 125.3, "PW6B95-D3(BJ)": 126.5, "PBE0-D3(BJ)": 116.6, "r²SCAN-D4": 117.2, "CCSD(T)": 124.9, "range": "9.9 kJ/mol, 8% of their mean size", "signs": "agree"}, "of_which_zero_point_kJ_mol": 9.4, "entropy_at_298_K_J_mol_K": -109.3, "parting": ["W–Cl 2.59 Å, order 0.60", "H–H 1.01 Å, order 0.34"], "forming": ["W–H 1.79 Å, order 0.58", "H–Cl 1.54 Å, order 0.45"], "other_bonds_between_the_two": ["W–H 2.00 Å, order 0.19"], "charge_on_the_first_reactants_atoms_e": -0.09, "structure_Å": "W 0.00 0.00 0.00; Cl -2.05 -1.19 1.06; Cl 1.52 0.86 -1.35; Cl 0.48 1.01 2.05; H -1.29 1.03 0.09; H -0.17 -1.42 -0.90; H -1.09 -0.10 -1.27; H -0.54 -1.53 1.17; H 0.45 -1.43 0.98"}]}], "rates": {"°C": [100, 200, 300, 400], "log10_rate_constant_cm3_per_molecule_and_s": {"ωB97M-V": [-29.6, -25.8, -23.3, -21.5], "PW6B95-D3(BJ)": [-29.7, -25.9, -23.4, -21.6], "PBE0-D3(BJ)": [-28.4, -24.8, -22.5, -20.8], "r²SCAN-D4": [-28.4, -24.9, -22.5, -20.9], "CCSD(T)": [-29.5, -25.7, -23.2, -21.5], "range": [1.3, 1.1, 0.9, 0.8]}, "ωB97M-V_log10_chance_per_collision": [-20.8, -17.0, -14.6, -12.8], "ωB97M-V_limited_at_300_°C_by": "a saddle", "ωB97M-V_tunnelling_factor_at_the_highest_saddle": [1.3, 1.2, 1.1, 1.1]}, "doubts": ["Some of these results are doubtful; see the notes after them."], "notes_on_the_results": {"doubts": ["DFT didn't confirm the potential's lowest saddle for a stage of the singlet path, so the one given is from its next, which was up to 39 kJ/mol higher."]}, "run_times": ["search over shapes, conformers and spins, with the learned potential OrbMol-v2, 4 runs (2 to 7 atoms): 10 to 27 s each on 4 vCPUs (AMD EPYC, Intel Xeon).", "ωB97X-D3(BJ) relaxations and vibrations, and single points in four functionals, in PySCF, 4 runs (7 atoms): 278 to 413 s each on 8 vCPUs (AMD EPYC, Intel Xeon).", "search for forms with the ligands in other places, with the learned potential OrbMol-v2, 3 runs (7 atoms): 19 to 32 s each on 4 vCPUs (AMD EPYC, Intel Xeon).", "ωB97X-D3(BJ) relaxations and vibrations, and single points in four functionals, in PySCF, 3 runs (2 to 7 atoms): 8 to 285 s each on 4 vCPUs (AMD EPYC, Intel Xeon).", "search for a reaction's path, with the learned potential OrbMol-v2, 2 runs (9 atoms): 222 to 314 s each on 16 vCPUs (AMD EPYC).", "ωB97X-D3(BJ) saddle search and vibrations, and single points in four functionals, in PySCF (9 atoms): 1,535 s on 8 vCPUs (AMD EPYC).", "CCSD(T) in a triple-zeta basis, and MP2 in that and a quadruple-zeta one, in PySCF, 3 runs (7 to 9 atoms): 218 to 1,157 s each on 8 vCPUs (AMD EPYC, Intel Xeon).", "CCSD(T) in a triple-zeta basis, and MP2 in that and a quadruple-zeta one, in PySCF, 2 runs (2 atoms): 4 s each on 4 vCPUs (AMD EPYC)."]}